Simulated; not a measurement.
{"material": "P4₂/mnm SnO₂(101) on R-3 CaPdF₆(11-20)", "family": "junctions of semiconductors and insulators", "design": {"substrate": "CaPdF6", "film": "SnO2", "fit": 1}, "method": "One abrupt interface between two stoichiometric slabs in vacuum, at 0 K, with the film strained to the substrate. Indices are on the axes of each space group's standard setting. Each crystal was relaxed beforehand in r²SCAN+rVV10 in VASP. The learned potential PET-MAD ranked its faces and endings, and with D3 chose the arrangement, and but for magnetic metals and some other magnets set the film's thinning and inner displacements and each slab's far face, which DFT holds as they are. r²SCAN+rVV10 in our DFT code (PAW, 480 eV, dipole correction) relaxed up to 6 Å on each side of the interface, and the same atoms of each slab alone, for up to three pairs of endings. The values are those of the pair with the highest work of separation less the cost of its two cuts, which is the potential's less what the bare slabs gain in DFT. Band edges are those of the unstrained bulk crystals in HSE06, plus any spin–orbit shift from r²SCAN in VASP, lined up by the atoms' potentials in each slab's middle, and followed to the interface along any field there.", "check_against_measurements": {"summary": "The valence offsets were compared with published measurements on 103 pairs, whatever face was measured, and the conduction offsets on 40, many of them derived from measured gaps. They were 0.91 and 0.93 eV off (root mean square). Half of the valence offsets were within 0.38 eV, but 19 missed by over 1 eV, and the worst by 3.9 eV. Sorted afterwards, those with a face that is said to be made neutral by a partly filled plane, or with a warning of a field, did no better than predicting no change, and those with a gap of over 6 eV were about 1.2 eV off. The work and the dipole are unchecked. About a fifth of the library was added after this comparison: most of its magnets, ordered alloys and semimetals, every crystal of over 24 atoms, and those with Pr, Nd or a noble gas.", "properties": {"valence offset": {"bar": "missed, with a mean error in a change of 0.92 eV, against a bar of 0.35 and 1.76 for predicting no change", "least_change_taken_as_resolved": "0.95 eV"}, "conduction offset": {"bar": "missed, with a mean error in a change of 0.70 eV, against a bar of 0.35 and 1.42 for predicting no change", "least_change_taken_as_resolved": "0.95 eV"}}}, "known_limit": "Our DFT code often warns that a k-mesh, which is shifted off Γ, lacks the crystal's symmetry. For 107 bulk crystals with that warning, the HSE06 gaps were within 0.1 eV of VASP's. Its effect on the slabs is untested.", "warnings": ["Nothing tests how far the two crystals would react in time, or whether this interface could be grown. Other faces, endings or oxygen contents can give very different values."], "caution": "Some of these results are doubtful; see the notes after them.", "substrate": {"formula": "CaPdF6", "space_group": "R-3", "lattice_lengths_A": [5.058, 5.058, 14.7], "face": "(11-20)", "cells_in_the_ending": 1, "outer_planes_before_relaxing": "F, F₂ at 0.8 Å, CaPd at 1.5 Å, F₃ at 2.4 Å (the cut goes through a plane of F₃, and leaves it partly filled, with F)", "on_the_relaxed_bare_face": "each element's outermost atom lies at a depth of 0.0 Å for F, 1.5 Å for Pd and 2.2 Å for Ca", "hse06_gap_eV": 4.43, "r2scan_rvv10_gap_without_spin_orbit_coupling_eV": 2.65, "spin_orbit_coupling_included": true, "bare_ionisation_energy_eV": 11.16, "bare_electron_affinity_eV": 6.73}, "film": {"formula": "SnO2", "space_group": "P4_2/mnm", "lattice_lengths_A": [4.752, 4.752, 3.205], "face": "(101)", "cells_in_the_ending": 1, "outer_planes_before_relaxing": "O₂, Sn₂ at 0.8 Å, O₂ at 1.6 Å, O₂ at 2.7 Å", "on_the_relaxed_bare_face": "each element's outermost atom lies at a depth of 0.0 Å for O and 0.8 Å for Sn", "note": "The lattice lengths are the unstrained crystal's, and the bare levels the strained film's.", "hse06_gap_eV": 2.85, "r2scan_rvv10_gap_without_spin_orbit_coupling_eV": 1.75, "spin_orbit_coupling_included": true, "bare_ionisation_energy_eV": 8.58, "bare_electron_affinity_eV": 5.72}, "fit": "3 cells of SnO₂(101) on 2 of CaPdF₆(11-20), with [11-1] along [2-201], in 85.9 Å² and 254 atoms; the film is strained by +3.1% and +1.9% in the plane and −1.9% along its normal", "values": {"valence_offset_eV": 1.98, "conduction_offset_eV": 0.4, "work_of_separation_J_per_m2": 0.98, "shortest_distance_across_A": 2.14, "interface_dipole_eV": -0.6, "alignment": "staggered (type II), with the lower conduction edge in CaPdF₆ and the higher valence edge in SnO₂"}, "standard_errors": {}, "definitions": {"valence_offset_eV": "The film's valence edge less the substrate's.", "conduction_offset_eV": "The film's conduction edge less the substrate's.", "work_of_separation_J_per_m2": "The energy to part the interface into two relaxed slabs, with the film still strained.", "shortest_distance_across_A": "The shortest distance between an atom of the substrate and one of the film.", "interface_dipole_eV": "How far joining raises the film's levels against the substrate's, from where a common vacuum level puts them."}, "search": ["the learned potential PET-MAD, with D3's dispersion, relaxed 32 placings, and has a work of separation of 0.98 J/m² for this one", "CaPdF₆ ends, before relaxing and in one cell of its face, in F, F₂ at 0.8 Å, CaPd at 1.5 Å, F₃ at 2.4 Å (the cut goes through a plane of F₃, and leaves it partly filled, with F)", "SnO₂ ends, before relaxing and in one cell of its face, in O₂, Sn₂ at 0.8 Å, O₂ at 1.6 Å, O₂ at 2.7 Å"], "other_endings": [], "bonding": "shortest distance across 2.14 Å (Sn–F, the film's atom first); contacts within 1.17 times their covalent radii and 0.7 Å of both atoms' shortest: Sn–F 4.7 per nm² at 2.14–2.23 Å, O–Ca 3.5 per nm² at 2.25–2.63 Å", "structure": {"cell_A": [[1.219, 7.526, 0.0], [-11.409, 0.0, 0.0], [0.0, 0.0, 51.84]], "symbols": "F F F Ca Pd F F F F F F Ca Pd F F F F F F Ca Pd F F F F F F Ca Pd F F F F F F Ca Pd F F F F F F Ca Pd F F F F F F Ca Pd F F F F F F Ca Pd F F F F F F Ca Pd F F F F F F Ca Pd F F F F F F Ca Pd F F F F F F Ca Pd F F F F F F Ca Pd F F F F F F Ca Pd F F F F F F Ca Pd F F F F F F Ca Pd F F F O O Sn Sn O O O O Sn Sn O O O O Sn Sn O O O O Sn Sn O O O O Sn Sn O O O O Sn Sn O O O O Sn Sn O O O O Sn Sn O O O O Sn Sn O O O O Sn Sn O O O O Sn Sn O O O O Sn Sn O O O O Sn Sn O O O O Sn Sn O O O O Sn Sn O O O O Sn Sn O O O O Sn Sn O O O O Sn Sn O O O O Sn Sn O O O O Sn Sn O O O O Sn Sn O O", "substrate_atoms": 128, "positions_from_the_learned_potential_A": [[-3.7, 0.23, 6.6], [-2.76, 2.51, 7.74], [-1.13, 0.41, 7.33], [-2.2, 4.23, 8.99], [-2.77, 0.63, 8.16], [-4.45, 0.83, 9.13], [-1.56, 6.28, 8.65], [-0.11, 3.38, 9.18], [-1.81, 1.0, 9.83], [-4.33, 5.46, 9.98], [-3.37, 3.12, 10.52], [0.0, 0.17, 10.79], [-10.77, 3.89, 10.87], [-1.13, 4.61, 11.24], [-0.0, 2.31, 11.7], [-2.57, 6.89, 11.74], [-4.29, 4.46, 12.52], [-2.57, 1.7, 12.48], [0.04, 6.91, 12.61], [-2.24, 3.76, 13.29], [-2.85, 0.0, 13.29], [-4.53, 0.61, 13.98], [-1.94, 5.84, 14.15], [-0.31, 3.1, 14.28], [-1.93, 0.66, 14.84], [-4.79, 5.45, 14.97], [-3.42, 3.15, 15.14], [-0.0, 0.0, 15.82], [0.61, 3.76, 15.82], [-1.07, 4.38, 16.51], [0.3, 2.08, 16.68], [-2.55, 6.87, 16.81], [-4.18, 4.42, 17.37], [-2.54, 1.68, 17.5], [0.04, 6.91, 17.66], [-2.24, 3.76, 18.35], [-2.85, 0.0, 18.35], [-4.53, 0.61, 19.04], [-1.94, 5.84, 19.21], [-0.31, 3.1, 19.34], [-1.93, 0.66, 19.9], [-4.79, 5.45, 20.03], [-3.42, 3.15, 20.19], [-0.0, 0.0, 20.88], [0.61, 3.76, 20.88], [-1.07, 4.37, 21.61], [0.29, 2.09, 21.78], [-2.33, 6.93, 21.6], [-4.09, 4.42, 22.37], [-2.43, 1.54, 22.64], [0.03, 6.93, 23.18], [-2.24, 3.63, 23.36], [-1.84, 7.41, 23.36], [-4.9, 0.37, 23.58], [-2.53, 5.79, 24.08], [-0.33, 4.55, 24.35], [-2.69, 0.2, 25.27], [-3.76, 4.81, 25.9], [-3.95, 2.55, 24.52], [-4.23, 7.13, 25.7], [-5.1, 3.42, 25.75], [-0.84, 4.33, 26.93], [-0.73, 2.1, 25.18], [-4.69, 1.89, 27.05], [-9.4, 0.23, 6.6], [-8.46, 2.51, 7.74], [-6.83, 0.41, 7.33], [-7.9, 4.23, 8.99], [-8.48, 0.63, 8.16], [-10.16, 0.83, 9.13], [-7.26, 6.28, 8.65], [-5.82, 3.38, 9.18], [-7.52, 1.0, 9.83], [-10.03, 5.46, 9.98], [-9.08, 3.12, 10.52], [-5.7, 0.17, 10.79], [-5.07, 3.89, 10.87], [-6.84, 4.61, 11.24], [-5.7, 2.31, 11.7], [-8.28, 6.89, 11.74], [-9.99, 4.46, 12.52], [-8.28, 1.7, 12.48], [-5.66, 6.91, 12.61], [-7.95, 3.76, 13.29], [-8.56, 0.0, 13.29], [-10.23, 0.61, 13.98], [-7.65, 5.84, 14.15], [-6.01, 3.1, 14.28], [-7.64, 0.66, 14.84], [-10.49, 5.45, 14.97], [-9.12, 3.15, 15.14], [-5.7, 0.0, 15.82], [-5.09, 3.76, 15.82], [-6.77, 4.38, 16.51], [-5.4, 2.08, 16.68], [-8.26, 6.87, 16.81], [-9.88, 4.42, 17.37], [-8.25, 1.68, 17.5], [-5.66, 6.91, 17.66], [-7.95, 3.76, 18.35], [-8.56, 0.0, 18.35], [-10.23, 0.61, 19.04], [-7.65, 5.84, 19.21], [-6.01, 3.1, 19.34], [-7.64, 0.66, 19.9], [-10.49, 5.45, 20.03], [-9.12, 3.15, 20.19], [-5.7, 0.0, 20.88], [-5.09, 3.76, 20.88], [-6.81, 4.32, 21.54], [-5.43, 2.1, 21.76], [-8.29, 7.01, 21.88], [-9.77, 4.4, 22.37], [-7.91, 1.37, 22.85], [-5.77, 6.54, 22.64], [-7.79, 3.52, 23.35], [-7.34, 7.22, 23.5], [-10.13, 0.37, 24.38], [-8.05, 5.57, 24.13], [-5.76, 4.55, 24.4], [-6.36, 7.32, 25.17], [-9.85, 5.09, 25.93], [-9.58, 2.85, 24.56], [0.79, 7.27, 25.61], [0.48, 3.53, 25.69], [-6.07, 4.5, 27.1], [-6.51, 2.21, 25.28], [-10.16, 2.3, 27.05], [-9.58, 0.19, 45.24], [-6.37, 5.5, 45.24], [-9.11, 1.97, 44.4], [-8.16, 5.93, 44.4], [-8.25, 3.86, 43.74], [-10.23, 6.07, 43.74], [-7.41, 6.13, 42.53], [-9.64, 1.4, 42.53], [-7.93, 0.44, 41.85], [-7.38, 4.17, 41.85], [1.14, 7.27, 41.08], [-9.28, 4.45, 41.08], [-6.52, 4.55, 40.01], [-7.46, 7.39, 40.01], [-5.8, 6.38, 39.25], [-10.62, 0.1, 39.25], [-9.3, 5.69, 38.48], [-1.16, 0.35, 38.49], [-9.79, 0.48, 37.4], [-6.52, 5.82, 37.4], [-9.08, 2.3, 36.64], [-8.47, 6.06, 36.64], [-8.37, 4.12, 35.88], [0.99, 6.3, 35.88], [-7.64, 6.43, 34.8], [-9.8, 1.74, 34.8], [-8.14, 0.73, 34.04], [-7.53, 4.49, 34.04], [-0.23, 0.04, 33.27], [-9.48, 4.73, 33.28], [-6.68, 4.86, 32.2], [-8.87, 0.14, 32.21], [-5.99, 6.68, 31.42], [-10.77, 0.44, 31.44], [-9.6, 6.01, 30.72], [-8.55, 3.17, 30.74], [-9.91, 0.73, 29.57], [-6.71, 6.1, 29.55], [-4.96, 5.12, 28.84], [-8.74, 6.25, 28.91], [-8.6, 4.46, 28.16], [0.91, 6.82, 27.92], [-1.16, 5.21, 45.24], [-10.58, 2.99, 45.24], [-0.69, 6.99, 44.4], [-0.96, 3.43, 44.4], [-1.05, 1.35, 43.74], [-3.03, 3.56, 43.74], [-0.21, 3.62, 42.53], [-1.22, 6.42, 42.53], [0.49, 5.46, 41.85], [-0.18, 1.66, 41.85], [-3.07, 4.76, 41.08], [-2.08, 1.94, 41.08], [-10.73, 2.04, 40.01], [-0.26, 4.88, 40.01], [-10.01, 3.87, 39.25], [-2.2, 5.12, 39.25], [-2.1, 3.18, 38.48], [-4.15, 5.36, 38.49], [-1.37, 5.49, 37.4], [-10.73, 3.31, 37.4], [-0.66, 7.32, 36.64], [-1.27, 3.55, 36.64], [-1.17, 1.61, 35.88], [-3.22, 3.79, 35.88], [-0.44, 3.92, 34.8], [-1.38, 6.76, 34.8], [0.27, 5.75, 34.04], [-0.34, 1.98, 34.04], [-3.22, 5.06, 33.27], [-2.28, 2.23, 33.28], [-10.87, 2.35, 32.22], [-0.46, 5.16, 32.21], [-10.24, 4.15, 31.42], [-2.37, 5.44, 31.4], [-2.26, 3.48, 30.75], [-1.31, 0.71, 30.77], [-1.43, 5.78, 29.54], [0.47, 3.51, 29.56], [-9.08, 2.62, 28.83], [-1.52, 3.65, 28.83], [-1.53, 1.81, 28.04], [-3.37, 4.11, 28.27], [-5.37, 2.7, 45.24], [-3.38, 0.48, 45.24], [-4.9, 4.48, 44.4], [-5.17, 0.92, 44.4], [-4.04, 6.37, 43.74], [-7.24, 1.06, 43.74], [-4.42, 1.11, 42.53], [-5.43, 3.91, 42.53], [-3.72, 2.95, 41.85], [-3.17, 6.68, 41.85], [-7.27, 2.25, 41.08], [-5.07, 6.96, 41.08], [-2.31, 7.06, 40.01], [-4.47, 2.37, 40.01], [-2.81, 1.36, 39.25], [-6.41, 2.61, 39.25], [-6.31, 0.67, 38.48], [-8.36, 2.85, 38.49], [-5.58, 2.98, 37.4], [-3.53, 0.8, 37.4], [-4.87, 4.81, 36.64], [-5.48, 1.04, 36.64], [-4.16, 6.63, 35.88], [-7.42, 1.29, 35.88], [-4.65, 1.42, 34.8], [-5.59, 4.25, 34.8], [-3.93, 3.24, 34.04], [-3.33, 7.0, 34.04], [-7.43, 2.55, 33.27], [-5.27, 7.24, 33.28], [-2.45, 7.36, 32.22], [-4.67, 2.66, 32.22], [-3.04, 1.67, 31.43], [-6.59, 2.93, 31.42], [-6.5, 0.98, 30.73], [-4.31, 5.73, 30.69], [-5.71, 3.27, 29.61], [-3.75, 0.99, 29.61], [-1.89, 0.08, 28.94], [-5.71, 1.26, 28.85], [-4.43, 6.94, 27.96], [-7.53, 1.64, 28.09]], "relaxed_positions_A": [[-3.7, 0.23, 6.6], [-2.76, 2.51, 7.74], [-1.13, 0.41, 7.33], [-2.2, 4.23, 8.99], [-2.77, 0.63, 8.16], [-4.45, 0.83, 9.13], [-1.56, 6.28, 8.65], [-0.11, 3.38, 9.18], [-1.81, 1.0, 9.83], [-4.33, 5.46, 9.98], [-3.37, 3.12, 10.52], [0.0, 0.17, 10.79], [-10.77, 3.89, 10.87], [-1.13, 4.61, 11.24], [-0.0, 2.31, 11.7], [-2.57, 6.89, 11.74], [-4.29, 4.46, 12.52], [-2.57, 1.7, 12.48], [0.04, 6.91, 12.61], [-2.24, 3.76, 13.29], [-2.85, 0.0, 13.29], [-4.53, 0.61, 13.98], [-1.94, 5.84, 14.15], [-0.31, 3.1, 14.28], [-1.93, 0.66, 14.84], [-4.79, 5.45, 14.97], [-3.42, 3.15, 15.14], [0.0, 0.0, 15.82], [0.61, 3.76, 15.82], [-1.07, 4.38, 16.51], [0.3, 2.08, 16.68], [-2.55, 6.87, 16.81], [-4.18, 4.42, 17.37], [-2.54, 1.68, 17.5], [0.04, 6.91, 17.66], [-2.24, 3.76, 18.35], [-2.85, 0.0, 18.35], [-4.53, 0.61, 19.04], [-1.94, 5.84, 19.21], [-0.31, 3.1, 19.34], [-1.93, 0.66, 19.9], [-4.79, 5.45, 20.03], [-3.42, 3.15, 20.19], [0.0, 0.0, 20.88], [0.61, 3.76, 20.88], [-1.06, 4.33, 21.63], [0.33, 2.08, 21.76], [-2.42, 6.96, 21.58], [-4.07, 4.42, 22.35], [-2.45, 1.6, 22.59], [-0.01, 6.94, 22.85], [-2.21, 3.62, 23.52], [-1.81, 7.44, 23.3], [-4.87, 0.34, 23.7], [-2.49, 5.82, 24.03], [-0.3, 4.77, 24.35], [-2.45, 0.28, 25.12], [-3.35, 4.42, 25.76], [-4.11, 2.53, 24.33], [-4.3, 6.7, 25.62], [-5.03, 3.46, 25.68], [-0.81, 4.43, 26.96], [-0.78, 2.37, 25.12], [-4.8, 1.87, 26.86], [-9.4, 0.23, 6.6], [-8.46, 2.51, 7.74], [-6.83, 0.41, 7.33], [-7.9, 4.23, 8.99], [-8.48, 0.63, 8.16], [-10.16, 0.83, 9.13], [-7.26, 6.28, 8.65], [-5.82, 3.38, 9.18], [-7.52, 1.0, 9.83], [-10.03, 5.46, 9.98], [-9.08, 3.12, 10.52], [-5.7, 0.17, 10.79], [-5.07, 3.89, 10.87], [-6.84, 4.61, 11.24], [-5.7, 2.31, 11.7], [-8.28, 6.89, 11.74], [-9.99, 4.46, 12.52], [-8.28, 1.7, 12.48], [-5.66, 6.91, 12.61], [-7.95, 3.76, 13.29], [-8.56, 0.0, 13.29], [-10.23, 0.61, 13.98], [-7.65, 5.84, 14.15], [-6.01, 3.1, 14.28], [-7.64, 0.66, 14.84], [-10.49, 5.45, 14.97], [-9.12, 3.15, 15.14], [-5.7, 0.0, 15.82], [-5.09, 3.76, 15.82], [-6.77, 4.38, 16.51], [-5.4, 2.08, 16.68], [-8.26, 6.87, 16.81], [-9.88, 4.42, 17.37], [-8.25, 1.68, 17.5], [-5.66, 6.91, 17.66], [-7.95, 3.76, 18.35], [-8.56, 0.0, 18.35], [-10.23, 0.61, 19.04], [-7.65, 5.84, 19.21], [-6.01, 3.1, 19.34], [-7.64, 0.66, 19.9], [-10.49, 5.45, 20.03], [-9.12, 3.15, 20.19], [-5.7, 0.0, 20.88], [-5.09, 3.76, 20.88], [-6.78, 4.36, 21.56], [-5.43, 2.09, 21.75], [-8.33, 6.96, 21.92], [-9.78, 4.44, 22.34], [-8.06, 1.48, 22.77], [-5.78, 6.67, 22.63], [-7.83, 3.6, 23.38], [-7.35, 7.32, 23.51], [-10.16, 0.42, 24.39], [-7.87, 5.64, 24.21], [-5.42, 4.89, 24.5], [-6.32, 7.59, 25.1], [-9.82, 5.28, 25.92], [-9.64, 3.0, 24.51], [0.91, 7.83, 26.03], [0.5, 3.75, 25.69], [-5.87, 4.62, 27.01], [-6.71, 2.67, 25.21], [-10.21, 2.38, 26.97], [-9.56, 0.15, 45.2], [-6.36, 5.46, 45.2], [-9.09, 1.93, 44.36], [-8.15, 5.89, 44.37], [-8.23, 3.82, 43.71], [-10.22, 6.03, 43.71], [-7.4, 6.09, 42.5], [-9.62, 1.36, 42.49], [-7.91, 0.4, 41.82], [-7.36, 4.12, 41.82], [1.16, 7.22, 41.04], [-9.27, 4.41, 41.04], [-6.5, 4.51, 39.98], [-7.44, 7.35, 39.97], [-5.79, 6.33, 39.21], [-10.61, 0.06, 39.21], [-9.28, 5.65, 38.45], [-1.14, 0.3, 38.45], [-9.77, 0.43, 37.37], [-6.51, 5.78, 37.37], [-9.06, 2.26, 36.61], [-8.45, 6.02, 36.61], [-8.35, 4.08, 35.84], [1.01, 6.26, 35.85], [-7.62, 6.39, 34.76], [-9.78, 1.7, 34.76], [-8.13, 0.69, 34.0], [-7.52, 4.45, 34.0], [-0.22, 0.0, 33.24], [-9.46, 4.69, 33.24], [-6.66, 4.82, 32.16], [-8.85, 0.11, 32.17], [-5.98, 6.64, 31.4], [-10.75, 0.39, 31.41], [-9.56, 5.95, 30.71], [-8.53, 3.13, 30.7], [-9.88, 0.68, 29.53], [-6.66, 6.05, 29.53], [-4.89, 5.06, 28.86], [-8.7, 6.16, 28.91], [-8.56, 4.41, 28.09], [0.92, 6.75, 28.01], [-1.14, 5.16, 45.2], [-10.57, 2.95, 45.2], [-0.68, 6.95, 44.36], [-0.95, 3.38, 44.37], [-1.03, 1.31, 43.71], [-3.02, 3.52, 43.71], [-0.2, 3.58, 42.5], [-1.2, 6.38, 42.49], [0.51, 5.42, 41.82], [-0.17, 1.62, 41.82], [-3.05, 4.72, 41.04], [-2.07, 1.9, 41.04], [-10.71, 2.0, 39.98], [-0.24, 4.84, 39.97], [-10.0, 3.83, 39.21], [-2.19, 5.08, 39.21], [-2.08, 3.14, 38.45], [-4.13, 5.32, 38.45], [-1.36, 5.45, 37.37], [-10.72, 3.27, 37.37], [-0.64, 7.27, 36.61], [-1.25, 3.51, 36.61], [-1.15, 1.57, 35.84], [-3.2, 3.75, 35.85], [-0.42, 3.88, 34.76], [-1.36, 6.72, 34.76], [0.29, 5.71, 34.0], [-0.32, 1.94, 34.0], [-3.21, 5.02, 33.24], [-2.26, 2.18, 33.24], [-10.86, 2.31, 32.18], [-0.44, 5.12, 32.17], [-10.22, 4.1, 31.4], [-2.34, 5.38, 31.39], [-2.25, 3.42, 30.71], [-1.29, 0.68, 30.73], [-1.45, 5.72, 29.53], [0.48, 3.46, 29.52], [-9.05, 2.58, 28.8], [-1.51, 3.57, 28.8], [-1.46, 1.71, 27.93], [-3.35, 4.04, 28.21], [-5.35, 2.66, 45.2], [-3.37, 0.44, 45.2], [-4.88, 4.44, 44.36], [-5.16, 0.88, 44.37], [-4.02, 6.32, 43.71], [-7.23, 1.01, 43.71], [-4.41, 1.07, 42.5], [-5.41, 3.87, 42.49], [-3.7, 2.91, 41.82], [-3.16, 6.63, 41.82], [-7.26, 2.21, 41.04], [-5.06, 6.92, 41.04], [-2.29, 7.02, 39.98], [-4.45, 2.33, 39.97], [-2.8, 1.32, 39.21], [-6.4, 2.57, 39.21], [-6.29, 0.63, 38.45], [-8.34, 2.81, 38.45], [-5.56, 2.94, 37.37], [-3.52, 0.76, 37.37], [-4.85, 4.77, 36.61], [-5.46, 1.0, 36.61], [-4.14, 6.59, 35.84], [-7.41, 1.24, 35.85], [-4.63, 1.37, 34.76], [-5.57, 4.21, 34.76], [-3.92, 3.2, 34.0], [-3.31, 6.96, 34.0], [-7.41, 2.51, 33.24], [-5.25, 7.2, 33.24], [-2.44, 7.32, 32.17], [-4.66, 2.63, 32.17], [-3.03, 1.62, 31.42], [-6.57, 2.88, 31.39], [-6.49, 0.93, 30.67], [-4.27, 5.69, 30.69], [-5.71, 3.22, 29.54], [-3.73, 0.97, 29.55], [-1.91, 0.02, 28.96], [-5.73, 1.2, 28.78], [-4.38, 6.88, 27.9], [-7.55, 1.57, 28.01]], "largest_force_eV_per_A": 0.07}, "notes_on_the_results": {"warnings": ["The slab of CaPdF₆ carries a field, by which its levels are put 0.13 eV higher at the interface than in its middle. The values are less sure for that.", "Alone, the slab of CaPdF₆ has states deep in its gap, as a face that isn't fully reconstructed does. Its bare levels, the dipole and the work may therefore be far from a real surface's, and so may the line-up where the crystals hardly bond.", "The joined cell has rearranged, moving an atom of F in CaPdF₆ by 2.7 Å, and another search could end elsewhere."]}, "run_times": ["structure search with the learned potential PET-MAD and D3 (254 atoms): 789 s on 16 vCPUs (Intel Xeon).", "r²SCAN+rVV10 potentials and edges of a bulk crystal in our DFT code, 2 runs (6 to 8 atoms): 6 to 11 s each on 16 vCPUs (Intel Xeon).", "HSE06 band edges of a bulk crystal in our DFT code, 2 runs (6 to 8 atoms): 5 to 24 s each on 16 vCPUs (AMD EPYC).", "r²SCAN+rVV10 relaxation of a slab in our DFT code, 3 runs (126 to 254 atoms): 145 to 1,214 s each on 16 vCPUs (AMD EPYC, Intel Xeon).", "r²SCAN+rVV10 single point of a slab in our DFT code, 3 runs (126 to 254 atoms): 74 to 619 s each on 16 vCPUs (AMD EPYC)."]}